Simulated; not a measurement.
{"formula": "Ra2SrOsO6", "space_group": "I4/m", "property": "a calculation that gave no result", "of": {"calculation": "magnetocrystalline anisotropy", "settings": {"functional": "r2SCAN", "self-consistent": false}}, "method": {"name": "magnetocrystalline anisotropy, for the crystal as relaxed in r²SCAN", "program": "dft"}, "notes": ["The remaining notes are on the crystal's structure and ground state.", "Nearly all the compounds of Ra from which the hull is built are copies of like elements' compounds, so a missing competing phase is likelier than usual.", "Without a U, r²SCAN can turn an insulating oxide or halide with moments into a metal.", "The magnetic orders were compared without spin–orbit coupling, which is strong on Os, and can change which is lowest.", "r²SCAN can give a metal moments that are too large, or that the real one lacks, and can choose the wrong order."], "caution": "The crystal's structure or ground state is in some doubt; see the notes after the results.", "structure": {"cell": {"a": 6.116, "c": 8.649}, "sites": [["Ra", "4d", 0, 0.5, 0.25], ["Sr", "2a", 0, 0, 0], ["Os", "2b", 0, 0, 0.5], ["O", "4e", 0, 0, 0.2778], ["O", "8h", 0.2754, 0.2801, 0]], "relaxed_in": "r²SCAN", "starting_structure": "a guess, made by putting other elements into another crystal's structure, with its cell estimated from like compounds, by learned potentials and a fit to DFT's volumes"}, "ground_state": {"method": "r²SCAN", "program": "dft", "energy_above_hull_meV_per_atom": 0, "magnetic_order": "antiferromagnetic"}, "notes_on_the_results": {"notes": ["The anisotropy is not settled, since the spins' response to spin–orbit coupling could not be solved.", "The remaining notes are on the crystal's structure and ground state.", "The crystal's structure is within 0.1 Å of space group Fm-3m.", "In its magnetic order, a distortion strains the crystal by up to 0.2% and shifts atoms by up to 0.02 Å, which is averaged out in the structure that is given.", "Spin–orbit coupling takes the ground state's density of states at the Fermi level from 0.55 to 0.41 per eV per atom."]}, "run_times": {"this_calculation": ["r²SCAN single point with force-theorem magnetic anisotropy, stopped by an error (20 atoms, 108 k-points, spin-polarised): 3.0 min on 16 vCPUs (Intel Xeon)."]}}